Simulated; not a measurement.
{"property": "local vibrational modes of a defect", "host": "wurtzite GaN", "formula": "GaN", "defect": "S on a site of N paired with a vacancy of N", "symbol": "S_N–v_N", "charge": "+1", "space_group_of_the_host": "P6_3mc", "series": ["Local modes of S on a site of N paired with another defect, in wurtzite GaN", "Local modes of S_N–v_N in wurtzite GaN, by charge", "Local modes of S_N–v_N(+1) across hosts"], "method": "Every value is calculated by DFT, and not measured, in the plane-wave PAW program VASP 6.6.1, and is in the meta-GGA r²SCAN unless it's under another method's name. The cell has 72 sites, on the lattice of r²SCAN in our DFT code, with one mean-value k-point, a cutoff of 500 eV and the PAW files Ga_d_GW, N_GW_new and S_GW. Its charge has a uniform background, and its forces no correction for that. Each run began with a rough one in PBEsol, from neutral atoms, whose mismatch in charge can set off a BRMIX warning there. The form and spin that it starts from were the lowest at this charge in HSE06, in a search of many sites, shapes and spins in our DFT code, on an earlier build, in which this charge is stable for some Fermi levels. That leaves out states whose carrier spreads into the host's bands. Such a search misses a lower form in about 4% of cases. r²SCAN relaxed that start, and moved the light atom (S#1) by ±0.02 Å along three axes. The other force constants began as the perfect supercell's in r²SCAN, with guessed springs for new bonds. Those that a local mode needs were then calculated, by further moves along it, until at least 95% of it lay along calculated moves. That analysis is by our own code. To compare methods, the screened hybrid HSE06 and the GGAs PBEsol and RPBE were each set to relax the defect in that cell, and to move it there along the highest of those modes, up to three (only the highest of a degenerate set), allowing for a small change in their shape. All keep that one lattice. Each method's own would change its values. There is no dispersion term, spin–orbit coupling, temperature or zero-point expansion of the lattice.", "lab_check": "For modes of heavier atoms, r²SCAN passed a check against 45 measured lines in semiconductors, with none in an oxide. It found no mode for one. Its harmonic values of the rest were 2.0% off on average and 9% at worst, and its changes between defects in one host were 8% off, with the right sign in 269 of the 270 that were over 3%. HSE06 was about 2% off, and PBEsol and RPBE 3 to 4% too low. Over both H and heavier atoms, 45 isotope shifts were 4.6% off. Most of the measured lines were read in abstracts, reviews and tables, and no mode in a gap of the host's bands was among them.", "known_error": "In 95 defects in oxides, nitrides and other crystals with wide gaps, a cell of about twice this size changed local modes by 0.5% on average and 2.6% at most, but for one that relaxed otherwise. A 2×2×2 k-mesh changed those of about 120 defects by 0.2% on average and 3% at most. Harder PAW files at 950 eV changed 115 defects' modes by 0.5% on average and 7% at most. Moving every atom changed three defects' by at most 0.2%. A mode near a band's edge can count as local in one cell and not in another, and one can be missed if it's weakly localised, above all in a gap, or if it lies mostly on a displaced neighbour. Under 1,000 cm⁻¹ HSE06's values, which come from its forces, are now and then rough. ", "definitions": "A local mode here lies outside the perfect crystal's phonon bands (over 1% above their top, or in a gap and 2.5% clear of them), and has at least 30% of its kinetic energy on the light atoms and their neighbours. The defect's other atoms may have modes of their own, which are given apart, and only where they were calculated and lie over 2% above the bands. The point group is that of the atoms within about 3 Å of the defect, to 0.05 Å. Modes that it makes degenerate are given as one, at their mean, since the cell's shape and its k-points can split them, and can lower the point group too. Wavenumbers are harmonic unless they're called anharmonic, and are for each element's commonest isotope. Whether a mode shows in infrared absorption or Raman scattering isn't calculated. A light atom's force constants and own wavenumbers are with every other atom held, along its three principal axes, and aren't lines of a spectrum. Its quartiles are those of the wavenumbers among which its kinetic energy along that axis is shared once all atoms move. Inside the host's bands these are rough, since they rest mostly on the perfect crystal's force constants, and are no sharp lines. A small v is a vacancy.", "notes": ["In the search this charge was stable over less than 0.15 eV of Fermi levels in HSE06, so it may not occur in equilibrium."], "structure_in_r²SCAN": {"shape": "One S lies on a 4-fold site of N, with 4 Ga at 2.25 to 2.33 Å. A 4-fold site of N is empty, 3.03 Å from the S. Of the host's other atoms, these have drawn together: Ga–Ga from 3.18 to 2.60 Å.", "point_group": "C1", "atoms_Å": {"S#1": "0.000 0.000 0.000", "Ga#2": "-0.157 2.131 0.715", "Ga#3": "-0.145 0.053 -2.257", "Ga#4": "-1.923 -0.992 0.710", "Ga#5": "1.957 -1.030 0.729"}, "largest_force_left_eV/Å": 0.009}, "electrons_in_r²SCAN": {"net_spin_μB": 1, "moments_in_the_atoms'_spheres_μB": {"Ga#5": 0.1}, "least_gap_within_one_spin_at_the_k_point_eV": 1.36, "energies_of_other_net_spins_above_it_unrelaxed_eV": {"3 μB": 3.08}}, "top_of_the_host's_phonon_bands_in_r²SCAN": "742 cm⁻¹, from the force constants of a perfect cell of 156 sites. Those lack the long-range field of the longest longitudinal optical waves, which may lie higher, or in a gap. Without that field a gap among the optical bands can also close, and a mode in it then isn't listed.", "local_modes": [{"r²SCAN_wavenumber_cm⁻¹": 399, "degeneracy": 1, "lies": "in the gap between the host's phonon bands, from 342 to 538 cm⁻¹", "shares_of_its_kinetic_energy": {"S#1": 0.77, "Ga#3": 0.1, "Ga#2": 0.08}, "moves_for_a_longest_of_1": {"S#1": "-0.06 0.46 0.88", "Ga#2": "0.02 -0.20 -0.10", "Ga#3": "-0.02 -0.01 -0.25"}, "changes_of_bonds_with_those_moves": {"S#1–Ga#2": -0.94, "S#1–Ga#3": 1.11, "S#1–Ga#4": -0.16}, "direction_of_S#1's_move": "28° from the c axis", "isotopes_in_r²SCAN": [{"change": "³⁴S in place of ³²S at S#1", "wavenumber_cm⁻¹": 390, "shift_cm⁻¹": -9.1}], "by_method_cm⁻¹": {"r²SCAN": 399, "HSE06": 396, "PBEsol": 387, "RPBE": 394}, "methods'_range_as_%_of_their_mean": 3.3}, {"r²SCAN_wavenumber_cm⁻¹": 387, "degeneracy": 1, "lies": "in the gap between the host's phonon bands, from 342 to 538 cm⁻¹", "shares_of_its_kinetic_energy": {"S#1": 0.76, "Ga#2": 0.1, "Ga#4": 0.05, "Ga#3": 0.04}, "moves_for_a_longest_of_1": {"S#1": "-0.14 -0.88 0.45", "Ga#2": "-0.02 0.24 0.05", "Ga#3": "-0.01 0.03 -0.16", "Ga#4": "0.13 0.10 -0.07", "Ga#5": "-0.05 0.05 -0.03"}, "changes_of_bonds_with_those_moves": {"S#1–Ga#2": 0.92, "S#1–Ga#3": 0.63, "S#1–Ga#4": -0.82, "S#1–Ga#5": -0.49}, "direction_of_S#1's_move": "63° from the c axis", "isotopes_in_r²SCAN": [{"change": "³⁴S in place of ³²S at S#1", "wavenumber_cm⁻¹": 378, "shift_cm⁻¹": -8.7}], "by_method_cm⁻¹": {"r²SCAN": 387, "HSE06": 385, "PBEsol": 375, "RPBE": 383}, "methods'_range_as_%_of_their_mean": 3.1}, {"r²SCAN_wavenumber_cm⁻¹": 364, "degeneracy": 1, "lies": "in the gap between the host's phonon bands, from 342 to 538 cm⁻¹", "shares_of_its_kinetic_energy": {"S#1": 0.74, "Ga#4": 0.12, "Ga#5": 0.06}, "moves_for_a_longest_of_1": {"S#1": "-0.99 0.09 -0.11", "Ga#2": "0.06 -0.06 -0.01", "Ga#3": "0.05 -0.01 0.09", "Ga#4": "0.26 0.08 -0.06", "Ga#5": "0.16 -0.10 0.08"}, "changes_of_bonds_with_those_moves": {"S#1–Ga#2": -0.19, "S#1–Ga#3": -0.26, "S#1–Ga#4": -1.04, "S#1–Ga#5": 1.11}, "direction_of_S#1's_move": "84° from the c axis", "isotopes_in_r²SCAN": [{"change": "³⁴S in place of ³²S at S#1", "wavenumber_cm⁻¹": 356, "shift_cm⁻¹": -7.9}], "by_method_cm⁻¹": {"r²SCAN": 364, "HSE06": 362, "PBEsol": 354, "RPBE": 364}, "methods'_range_as_%_of_their_mean": 2.8}], "light_atoms_in_r²SCAN": [{"atom": "S#1", "neighbours_Å": {"Ga#2": 2.254, "Ga#3": 2.262, "Ga#4": 2.277, "Ga#5": 2.329}, "principal_axes": [{"axis": "-0.06 0.35 0.93", "force_constant_eV/Å²": 16.8, "own_wavenumber_cm⁻¹": 378, "quartiles_cm⁻¹": [400, 400, 400]}, {"axis": "0.06 0.94 -0.35", "force_constant_eV/Å²": 15.4, "own_wavenumber_cm⁻¹": 362, "quartiles_cm⁻¹": [390, 390, 390]}, {"axis": "1.00 -0.03 0.08", "force_constant_eV/Å²": 13.5, "own_wavenumber_cm⁻¹": 339, "quartiles_cm⁻¹": [360, 360, 360]}]}], "bonds_by_method_Å": {"mean from S#1 to Ga#2, Ga#3, Ga#4 and Ga#5": {"r²SCAN": 2.28, "HSE06": 2.283, "PBEsol": 2.281, "RPBE": 2.28}}, "host_crystal": {"primitive_cell_Å": ["3.1839 0.0000 0.0000", "-1.5920 2.7574 0.0000", "0.0000 0.0000 5.1846"], "supercell_matrices": {"72 sites": [[-2, 1, 1], [2, -1, 1], [3, 3, 1]]}}, "run_times": ["r²SCAN relaxation, force constants and local modes, in VASP, in the small cell (71 atoms): 2,432 s on 16 vCPUs (AMD EPYC).", "HSE06 relaxation and displacements, in VASP, in the small cell (71 atoms): 4,293 s on 32 vCPUs (Intel Xeon).", "PBEsol relaxation and displacements, in VASP, in the small cell (71 atoms): 728 s on 16 vCPUs (AMD EPYC).", "RPBE relaxation and displacements, in VASP, in the small cell (71 atoms): 1,742 s on 16 vCPUs (AMD EPYC).", "r²SCAN single point at another spin, in VASP, in the small cell (71 atoms): 191 s on 16 vCPUs (AMD EPYC)."]}